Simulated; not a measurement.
{"series": "Pairs of vanadium on a site of Si with a defect on a site of Si in 4H-SiC, at the charge +1", "what_changes": "the partner", "about": "These values are gathered from the members' own records, and the series may have further members that aren't given here. A pair of members is compared in the methods that have both. The methods disagree on it if two put it in opposite orders, each by more than any stated margin, and it's otherwise too close to tell if one is within that margin. Signs are counted likewise. A percentage is null where the mean size is within the margin. Agreement between methods doesn't show that they're right.", "quantities": [{"quantity": "the relaxation volume with the Fermi level tied to the conduction band's edge, in Å³", "methods_and_checks": ["Plane-wave PAW DFT, from supercells' stresses, with each method on its own lattice. Against measurements, and as a share of their mean size, HSE06 missed the volumes of 12 dopants in Si, Ge, GaAs and diamond by 20% on average, the pressure shifts of 16 levels in Si, Ge, GaAs and InP by 19%, and the traceless dipoles of 6 defects in Si and diamond by 26%, with every clear sign right. Most of those levels' shifts are largely the band's own. No other host was checked, and so no oxide or nitride."], "members": [{"member": "As on a site of Si", "HSE06": 5.9, "DD-r²SCAN": 6.1, "r²SCAN": 6.3}, {"member": "C on a site of Si", "HSE06": -7.9, "DD-r²SCAN": -7.4, "r²SCAN": -7.3}, {"member": "P on a site of Si", "HSE06": 1.4, "DD-r²SCAN": 1.6, "r²SCAN": 1.6}, {"member": "Sc on a site of Si", "HSE06": 11.2, "DD-r²SCAN": 11.5, "HSEsol": 10.7}], "agreement": {"margin": 0.7, "all methods": {"on_each_member's_sign": {"agree": 4, "disagree": 0}, "on_each_pair's_order": {"agree": 6, "disagree": 0}}, "DD-r²SCAN against HSE06": {"on_each_member's_sign": {"agree": 4, "disagree": 0}, "on_each_pair's_order": {"agree": 6, "disagree": 0}, "mean_difference": 0.3, "mean_absolute_difference_as_percent_of_the_mean_size": 4.5, "mean_absolute_difference_in_changes_between_members_as_percent_of_their_mean_size": 1.6}, "r²SCAN against HSE06": {"on_each_member's_sign": {"agree": 3, "disagree": 0}, "on_each_pair's_order": {"agree": 3, "disagree": 0}, "mean_difference": 0.4, "mean_absolute_difference_as_percent_of_the_mean_size": 7.9, "mean_absolute_difference_in_changes_between_members_as_percent_of_their_mean_size": 2.9}}}]}